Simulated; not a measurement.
{"formula": "AlSnO(BO3)", "space_group": "Pnma", "property": "lattice thermal conductivity", "of": {"temperature_K": 300}, "method": {"name": "the phonons' Boltzmann equation with three-phonon, four-phonon and isotope scattering, and wave-like tunnelling between branches, on forces from r²SCAN", "program": "The DFT code, phono3py 4.13 and FourPhonon 1.3, with our own scripts for the force constants", "known_error": "In our test of r²SCAN near 300 K on 44 crystals that are bonded in three dimensions, it lay typically 13% above single crystals' measured values and 50% above polycrystals', and one in ten was off by a factor of 2."}, "notes": ["The crystal is taken as perfectly ordered, and any mixing of its elements on one kind of site, as in a solid solution, would usually lower the conductivity, and greatly if their masses differ widely.", "The conductivity is a mean over directions, for the perfect lattice as it is at 0 K, whether or not that survives to this temperature.", "The force constants were fitted to the forces in 50 randomly displaced supercells, with Born charges found by perturbation theory with r²SCAN.", "The strongest bonds set the cubic forces' share, which says little of a loosely held atom.", "The carriers' medians are weighted by the heat that each mode carries, and that of the free path needn't be the product of the other two. These medians follow whichever modes still carry the heat, so more scattering can raise them.", "Branches are counted from the lowest at each wavevector.", "The phonons' mesh has 175 wavevectors, and a listed mode's share of the heat is that of all its equivalent wavevectors together. The modes nearest Γ also stand for the longer waves that the mesh misses, so their shares, and those of the lowest frequencies, depend on the mesh.", "Tunnelling between branches is in the conductivity, and is left out of the shares of the heat and of the medians.", "An element's sites are numbered in the order in which the structure lists them.", "Wavevectors q are in the reciprocal axes of the conventional cell.", "The values leave out spin–orbit coupling.", "The remaining notes are on the crystal's structure and ground state.", "The gap in r²SCAN is typically 20 to 30% too narrow, by our tests."], "structure": {"cell": {"a": 7.226, "b": 5.69, "c": 7.746}, "sites": [["Al", "4a", 0, 0, 0], ["Sn", "4c", 0.0933, 0.25, 0.3618], ["B", "4c", 0.2743, 0.25, 0.7646], ["O", "4c", 0.1572, 0.25, 0.9034], ["O", "4c", 0.4009, 0.25, 0.3808], ["O", "8d", 0.1637, 0.5419, 0.1928]], "relaxed_in": "r²SCAN", "starting_structure": "a guess, made by putting other elements into another crystal's structure, and relaxing or resizing it with learned potentials"}, "values": {"conductivity_W_per_m_K": 7.6, "conductivity_by_axis_W_per_m_K": {"a": 6.4, "b": 10, "c": 6.3}, "isotopically_pure_conductivity_W_per_m_K": 7.7, "conductivity_in_100_nm_grains_W_per_m_K": 4.5, "conductivity_by_axis_within_one_100_nm_grain_W_per_m_K": {"a": 3.9, "b": 6.0, "c": 3.6}, "frequency_below_which_heat_is_carried_in_100_nm_grains_cm-1": {"50%": 77, "90%": 362}, "percent_of_heat_by_the_lowest_three_branches_in_100_nm_grains": 62, "lattice_thermal_diffusivity_mm2_per_s": 3.2, "isochoric_heat_capacity_MJ_per_m3_K": 2.34, "heat_carriers": {"median_free_path_nm": 63, "median_speed_km_per_s": 3.3, "median_lifetime_ps": 17, "percent_of_heat_capacity_that_carries_half_the_heat": 0.61}, "frequency_below_which_heat_is_carried_cm-1": {"50%": 60, "90%": 252}, "percent_of_heat_by_frequency_cm-1": {"0 to 50": 36, "50 to 100": 43, "100 to 150": 5, "150 to 200": 4, "200 to 250": 2, "250 to 300": 2, "300 to 350": 2, "350 to 400": 2, "over 400": 5}, "percent_of_heat_by_branch": {"1": 31, "2": 26, "3": 20, "4": 2, "5": 1, "6": 0, "7 to 84": 19}, "modes_that_carry_the_most_heat": [{"branch": 1, "at": "q = (1/5, 1/7, 1/5)", "equivalent_wavevectors": 8, "frequency_cm-1": 47, "speed_km_per_s": 3.5, "lifetime_ps": 38, "percent_of_heat": 5.5}, {"branch": 3, "at": "q = (0, 1/7, 0)", "equivalent_wavevectors": 2, "frequency_cm-1": 60, "speed_km_per_s": 6.1, "lifetime_ps": 33, "percent_of_heat": 4.4}, {"branch": 2, "at": "q = (0, 0, 1/5)", "equivalent_wavevectors": 2, "frequency_cm-1": 38, "speed_km_per_s": 4.1, "lifetime_ps": 57, "percent_of_heat": 3.7}, {"branch": 3, "at": "q = (0, 0, 1/5)", "equivalent_wavevectors": 2, "frequency_cm-1": 48, "speed_km_per_s": 5.2, "lifetime_ps": 36, "percent_of_heat": 3.6}, {"branch": 1, "at": "q = (1/5, 0, 0)", "equivalent_wavevectors": 2, "frequency_cm-1": 37, "speed_km_per_s": 3.8, "lifetime_ps": 61, "percent_of_heat": 3.6}, {"branch": 2, "at": "q = (1/5, 0, 1/5)", "equivalent_wavevectors": 4, "frequency_cm-1": 51, "speed_km_per_s": 3.6, "lifetime_ps": 41, "percent_of_heat": 3.5}, {"branch": 2, "at": "q = (0, 1/7, 0)", "equivalent_wavevectors": 2, "frequency_cm-1": 38, "speed_km_per_s": 4.4, "lifetime_ps": 49, "percent_of_heat": 3.5}, {"branch": 1, "at": "q = (0, 1/7, 0)", "equivalent_wavevectors": 2, "frequency_cm-1": 34, "speed_km_per_s": 3.7, "lifetime_ps": 61, "percent_of_heat": 3.0}], "heat_capacity_weighted_anharmonic_linewidth_percent_of_frequency": 1.3, "cubic_forces_at_classical_thermal_displacements_percent_of_harmonic": 12, "four_phonon_percent_of_heat_carrying_phonons_scattering": 4, "tunnelling_percent_of_conductivity": 6}, "ground_state": {"method": "r²SCAN", "program": "dft", "energy_above_hull_meV_per_atom": 0, "magnetic_order": "none"}, "notes_on_the_results": {"notes": ["The conductivity would be 4% higher without four-phonon scattering, and unchanged in the relaxation-time approximation.", "Our own correction for the longest sound waves, which phono3py's mesh samples poorly, gives 19% of the conductivity.", "The grains' walls are taken to scatter every phonon. The conductivity in grains includes 0.44 W/(m K) of tunnelling, which was calculated again with the walls' scattering added to the modes' widths. The values by axis within one grain include tunnelling.", "Tunnelling isn't calculated again for the mean values without four-phonon scattering and with one isotope of each element, but is held at 0.43 W/(m K).", "By the fitted force constants, the lowest optical mode at Γ is 88 cm⁻¹, moving the atoms mostly along a, with 98% of its kinetic energy on Sn; and the lowest mode of the waves that double the cell, at q = (1/2, 0, 1/2), is 61 cm⁻¹, with 57% of its kinetic energy on Sn, 25% on O (11% on O3) and 15% on Al. A mode can be low because its atoms are heavy, so these shares needn't show which atom is held most loosely.", "A separate calculation of its harmonic spectrum, by frozen waves, found no imaginary mode at its own wavevectors."]}, "run_times": {"this_property": ["Drawing of randomly displaced supercells: 3 s on 4 vCPUs (AMD EPYC).", "r²SCAN single point, 54 runs: from 8 s (84 atoms, 4 k-points) to 34 s (140 atoms, 2×2×2 k-mesh) on 16 vCPUs (AMD EPYC), summing to 14 min.", "r²SCAN DFPT permittivity and Born charges with their ground state (28 atoms, 36 k-points, further k-points of its own for the field's response): 18 s on 16 vCPUs (AMD EPYC).", "phono3py and FourPhonon, phonon Boltzmann transport with three-phonon scattering and randomly sampled four-phonon processes, after a fit of force constants to given forces (28 atoms, 175 three-phonon q-points): 6.0 min on 16 vCPUs (AMD EPYC).", "Together these used 5.5 vCPU-hours."]}}